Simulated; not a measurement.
{"series": "Adsorption of H2S and the thiols, RSH, on hydroxylated anatase TiO₂(001), with 4.7 terminal OH per nm², beyond DFT", "what_changes": "the group R", "about": "These values are gathered from the members' own records, and the series may have further members that aren't given here. A pair of members is compared in the methods that have both. The methods disagree on it if two put it in opposite orders, each by more than any stated margin, and it's otherwise too close to tell if one is within that margin. Signs are counted likewise. A percentage is null where the mean size is within the margin. Agreement between methods doesn't show that they're right.", "quantities": [{"quantity": "adsorption energy, in eV", "methods_and_checks": ["Plane-wave PAW DFT, with one adsorbate in a periodic slab's cell. A learned potential proposed the poses, r²SCAN+rVV10 relaxed the best, and the other functionals took its lowest structure, which they relaxed again on metals and left as it was elsewhere, so another form may be lower in them. Each value is for the lowest structure found in which the adsorbate stays whole, counted from the clean slab and the free adsorbate, and is negative for binding. A member that reacted in every start, or in effect in its lowest structure, is missing. Reactions weren't searched for and no barrier was calculated, so a member with no remark on a lower product may be only metastable too. Members can also differ in their cell, as each one's coverage shows, and unlike surfaces in their slab's thickness and in how fully they're ended. The methods beyond DFT are single points on r²SCAN+rVV10's structures. The RPA takes the whole slab and PBEsol's orbitals, and rSE adds renormalised single excitations. A CCSD(T)-corrected value is RPA+rSE's on the slab, or failing that r²SCAN+rVV10's, plus CCSD(T)'s difference from it on a capped cluster."], "members": [{"member": "H2S", "note": "0.8 per nm²; hydrogen-bonded; in r²SCAN+rVV10 its class is unchecked against measurements; in RPA+rSE its class is unchecked against measurements", "RPA+rSE": -0.47, "RPA": -0.34, "r²SCAN+rVV10": -0.45, "rev-vdW-DF2": -0.43, "RPBE-D3": -0.46, "HSE06-D3": -0.49, "ωB97M-V": -0.38}, {"member": "EtSH", "note": "0.8 per nm²; S bonded to the surface's Ti at 2.73 Å; in r²SCAN+rVV10 its class is unchecked against measurements; in RPA+rSE its class is unchecked against measurements", "RPA+rSE": -0.76, "RPA": -0.54, "r²SCAN+rVV10": -0.68, "rev-vdW-DF2": -0.56, "RPBE-D3": -0.56, "HSE06-D3": -0.75, "ωB97M-V": -0.64}], "agreement": {"margin": 0.05, "all methods": {"on_each_member's_sign": {"agree": 2, "disagree": 0}, "on_each_pair's_order": {"agree": 1, "disagree": 0}}, "RPA against RPA+rSE": {"on_each_member's_sign": {"agree": 2, "disagree": 0}, "on_each_pair's_order": {"agree": 1, "disagree": 0}, "mean_difference": 0.175, "mean_absolute_difference_as_percent_of_the_mean_size": 28.5, "mean_absolute_difference_in_changes_between_members_as_percent_of_their_mean_size": 31.0}, "r²SCAN+rVV10 against RPA+rSE": {"on_each_member's_sign": {"agree": 2, "disagree": 0}, "on_each_pair's_order": {"agree": 1, "disagree": 0}, "mean_difference": 0.05, "mean_absolute_difference_as_percent_of_the_mean_size": 8.1, "mean_absolute_difference_in_changes_between_members_as_percent_of_their_mean_size": 20.7}, "rev-vdW-DF2 against RPA+rSE": {"on_each_member's_sign": {"agree": 2, "disagree": 0}, "on_each_pair's_order": {"agree": 1, "disagree": 0}, "mean_difference": 0.12, "mean_absolute_difference_as_percent_of_the_mean_size": 19.5, "mean_absolute_difference_in_changes_between_members_as_percent_of_their_mean_size": 55.2}, "RPBE-D3 against RPA+rSE": {"on_each_member's_sign": {"agree": 2, "disagree": 0}, "on_each_pair's_order": {"agree": 1, "disagree": 0}, "mean_difference": 0.105, "mean_absolute_difference_as_percent_of_the_mean_size": 17.1, "mean_absolute_difference_in_changes_between_members_as_percent_of_their_mean_size": 65.5}, "HSE06-D3 against RPA+rSE": {"on_each_member's_sign": {"agree": 2, "disagree": 0}, "on_each_pair's_order": {"agree": 1, "disagree": 0}, "mean_difference": -0.005, "mean_absolute_difference_as_percent_of_the_mean_size": 2.4, "mean_absolute_difference_in_changes_between_members_as_percent_of_their_mean_size": 10.3}, "ωB97M-V against RPA+rSE": {"on_each_member's_sign": {"agree": 2, "disagree": 0}, "on_each_pair's_order": {"agree": 1, "disagree": 0}, "mean_difference": 0.105, "mean_absolute_difference_as_percent_of_the_mean_size": 17.1, "mean_absolute_difference_in_changes_between_members_as_percent_of_their_mean_size": 10.3}}}]}